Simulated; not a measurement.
{"series": "Paramagnetic Fe on a cation's site, where that cation's formal charge and the defect's charge add to +4, with S = 3", "what_changes": "the host or the site, and with them perhaps the atom that holds the spin", "about": "These values are gathered from the members' own records, and the series may have further members that aren't given here. A pair of members is compared in the methods that have both. The methods disagree on it if two put it in opposite orders, each by more than any stated margin, and it's otherwise too close to tell if one is within that margin. Signs are counted likewise. A percentage is null where the mean size is within the margin. Agreement between methods doesn't show that they're right.", "quantities": [{"quantity": "the isotropic hyperfine coupling of ⁵⁷Fe, in MHz", "methods_and_checks": ["These are calculated by DFT in VASP, in HSE06, a dielectric-dependent PBE0, r²SCAN and PBEsol, all at HSE06's static structure, with no spin–orbit coupling. Even in the hybrids, a small isotropic part can be off by tens of per cent or more for that reason, as each record's tests on radicals show. Each cell has one k-point. For the same spin density a coupling goes as 1/S. Against measured couplings, HSE06's median error in size was 7% for nuclei other than transition-metal guests' own, which passed our check, and 39% for those, which missed it: d³ and d⁵ ions were too small, and the d⁷ and d⁸ ions of Co, Ni and Cu too large."], "members": [{"member": "Fe_Hf(0) in Hf₀.₅Zr₀.₅O₂ in hafnia's polar orthorhombic form, with Hf and Zr in alternate (001) planes", "note": "a small coupling of Zr is rough; perhaps not the lowest state", "HSE06": -18.2, "DD-PBE0": -17.6, "PBEsol": -14.2}, {"member": "Fe_Hf(0) in hafnon, HfSiO₄", "note": "another state is close", "HSE06": -18.6, "DD-PBE0": -18.8, "PBEsol": -14.8}, {"member": "Fe_La(+1) in hexagonal La₂O₃", "HSE06": -13.8, "DD-PBE0": -13.6, "PBEsol": -9.61}]}, {"quantity": "the net spin in the space that is nearer to the guest than to any other atom, in electrons", "methods_and_checks": ["These are calculated by DFT in VASP, in HSE06, a dielectric-dependent PBE0, r²SCAN and PBEsol, all at HSE06's static structure, with no spin–orbit coupling. Even in the hybrids, a small isotropic part can be off by tens of per cent or more for that reason, as each record's tests on radicals show. Each cell has one k-point. For the same spin density a coupling goes as 1/S. Against measured couplings, HSE06's median error in size was 7% for nuclei other than transition-metal guests' own, which passed our check, and 39% for those, which missed it: d³ and d⁵ ions were too small, and the d⁷ and d⁸ ions of Co, Ni and Cu too large."], "members": [{"member": "Fe_Hf(0) in Hf₀.₅Zr₀.₅O₂ in hafnia's polar orthorhombic form, with Hf and Zr in alternate (001) planes", "note": "a small coupling of Zr is rough; perhaps not the lowest state", "HSE06": 4.3, "DD-PBE0": 4.263, "r²SCAN": 4.188, "PBEsol": 4.051}, {"member": "Fe_Hf(0) in hafnon, HfSiO₄", "note": "another state is close", "HSE06": 4.36, "DD-PBE0": 4.376, "r²SCAN": 4.252, "PBEsol": 4.119}, {"member": "Fe_La(+1) in hexagonal La₂O₃", "HSE06": 4.186, "DD-PBE0": 4.163, "r²SCAN": 4.061, "PBEsol": 3.908}], "agreement": {"margin": 0.02, "all methods": {"on_each_member's_sign": {"agree": 3, "disagree": 0}, "on_each_pair's_order": {"agree": 3, "disagree": 0}}, "DD-PBE0 against HSE06": {"on_each_member's_sign": {"agree": 3, "disagree": 0}, "on_each_pair's_order": {"agree": 3, "disagree": 0}, "mean_difference": -0.0147, "mean_absolute_difference_as_percent_of_the_mean_size": 0.6, "mean_absolute_difference_in_changes_between_members_as_percent_of_their_mean_size": 30.5}, "r²SCAN against HSE06": {"on_each_member's_sign": {"agree": 3, "disagree": 0}, "on_each_pair's_order": {"agree": 3, "disagree": 0}, "mean_difference": -0.115, "mean_absolute_difference_as_percent_of_the_mean_size": 2.7, "mean_absolute_difference_in_changes_between_members_as_percent_of_their_mean_size": 9.8}, "PBEsol against HSE06": {"on_each_member's_sign": {"agree": 3, "disagree": 0}, "on_each_pair's_order": {"agree": 3, "disagree": 0}, "mean_difference": -0.256, "mean_absolute_difference_as_percent_of_the_mean_size": 6.0, "mean_absolute_difference_in_changes_between_members_as_percent_of_their_mean_size": 21.3}}}]}